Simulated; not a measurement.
{"capacitor": "A film of polar (Pca2₁) HfO₂ (001), 8 cation planes thick, at the polar bulk's lattice, between RhAl(110) electrodes, polarised upwards, with one O moved from the film's outermost layer into the electrode at the bottom face", "model": "It's a periodic stack at 0 K, which starts as one domain with abrupt, coherent interfaces, though the search may move their outermost anions. One slab of the electrode joins the film's top to the next image's bottom, which shorts the capacitor. The cell's area is 78.5 Å², each plane has 6 of the film's cations, and the electrodes are strained onto it. Unless a change is named, the film starts stoichiometric, with each face ending in half of a plane of O, one for each outermost cation. Polarisation is counted from the cubic fluorite's, with every O kept between its two planes of cations.", "method": "Plane-wave PAW DFT in VASP 6.6.1 at 520 eV, with 2 irreducible k-points, Gaussian smearing of 0.15 eV and no spin. For each face the learned potential PET-MAD proposed structures, from a basin-hopping search of the registry and the outermost atoms' places, at one orientation of the electrode. Where it found several low ones, they were ranked by three DFT steps each, in a film of 6 cation planes whose middle was held as in the bulk. The whole stack's atoms and its third cell vector were then relaxed in r²SCAN+rVV10, with PET-MAD proposing the steps. Every other method is a single point on that structure. In that relaxed stack PET-MAD tried 18 anions to take and 24 places for the atom. After three DFT steps its best starts had 0.00 eV and 0.45 eV over the one that was relaxed in r²SCAN+rVV10, as a neutral cell. The defect repeats every 79 Å² (1.3×10¹⁴ cm⁻²), with its nearest image 5.2 Å away. A defect can trade electrons with the electrodes, and a charged one is then a sheet of charge, which can cost more than a dilute one would. No atom enters or leaves the cell. Where atoms took each other's sites, the defect is given where it ended. The emptied site is carried with the cation planes beside it. The bands' shifts are those of the electrostatic potential at the cations. A barrier is the distance from the Fermi level to the film's band edge, extrapolated to its outermost cations along the straight line of the electrostatic potential at its middle's atoms, whose slope is the field. In a polar (001) fluorite that line is fitted with a tail from each face, which falls to 31% a plane, so its field is the one that the middle would have without the faces' distortions. r²SCAN+rVV10's edges are those of a crystal that repeats the film's middle, on a Γ-centred mesh and without spin–orbit coupling. A layer's offset is null where it lacks a fifth or more of the bulk's anions. The outermost layer has the O on both sides of the outermost cations.", "known_errors": "Against measurements of which electrode takes more oxygen from Hf₀.₅Zr₀.₅O₂, three of four pairs are in the right order, which just misses our mark. TiN rightly comes before RuO₂, Mo and Pt, but W wrongly comes after Pt, by 0.3 eV (9%). Faces of nearly the same energy can have very different barriers, and the search can miss a lower one. Between HfO₂, Hf₀.₅Zr₀.₅O₂ and ZrO₂ on one electrode, beyond the usual shift between those films, 30% of the barriers differed by over 0.25 eV (14% of their mean), and the worst by 2.5 eV, which can reverse the change on switching. So such a difference may come from the face that was found, and not from the film or electrode.", "numerical_checks": "The relaxation took 5 DFT points, and left a largest force of 0.022 eV/Å. A single point with spin ended with no moment over 0.05 µB.", "the_film's_bulk": {"lattice": "stress-free", "atoms_in_its_cell": 12, "that_cell's_r²SCAN+rVV10_edges_A": [5.221, 5.012, 5.035], "angles_deg": [90.0, 90.0, 90.0], "gaps_eV": {"r²SCAN+rVV10": 4.95, "PBEsol": 4.36, "LDA": 4.28, "RPBE": 4.54, "TASK": 5.82, "HSE06": 6.12}, "the_polar_phase's_r²SCAN+rVV10_polarisation_across_the_film_uC_per_cm2": 54.8, "its_PBEsol_optical_permittivity": 5.0}, "the_electrodes": {"crystal": "CsCl-type RhAl", "face": "RhAl(110)", "r²SCAN+rVV10_bulk_a_b_c_A": [2.975, 2.975, 2.975], "principal_strains_to_fit_the_film_percent": [3.2, 1.3], "atomic_planes": 5, "atoms_in_its_first_plane": {"Al": 6, "Rh": 6}}, "energy_to_make_it_eV": {"r²SCAN+rVV10": 2.06, "PBEsol": 1.98, "LDA": 1.74, "RPBE": 2.39, "the_methods_agree_in_sign": "yes", "PBEsol_on_a_finer_k-mesh": 2.09}, "without_the_defect": {"outcome": "It stays polar, with 110% of the bulk's polarisation across its middle.", "r²SCAN+rVV10_barriers_at_the_bottom_and_top_eV": {"for_electrons": [1.95, 2.6], "for_holes": [3.05, 2.4]}, "r²SCAN+rVV10_upward_field_MV_per_cm": 3.7}, "r²SCAN+rVV10_surroundings": {"the_emptied_site": {"height_above_the_bottom_cation_plane_A": -1.21, "its_nearest_atoms_before_A": "Al 1.83; Hf 2.09; Hf 2.25; Rh 2.29; O 2.59; O 2.62; O 2.64; O 2.77", "and_after_A": "Al 1.86; Hf 2.15; Rh 2.25; O 2.26; Rh 2.31; Hf 2.35; O 2.43; O 2.49"}, "the_moved_or_added_atom": {"height_above_the_bottom_cation_plane_A": -3.71, "its_nearest_atoms_A": "Al 1.76; Al 1.78; Rh 2.17; Rh 2.17; Al 2.34; O 2.50; O 2.93", "Bader_charge_e": -1.52, "depth_past_the_electrode's_first_plane_of_metal_A": 1.03}, "electrons_that_the_electrode's_own_atoms_gain_at_the_bottom_and_top_by_Bader": [-0.56, -0.07], "cation_planes_from_the_bottom": {"height_A": [0.0, 2.48, 5.0, 7.51, 10.02, 12.52, 15.01, 17.44], "cations'_offset_above_their_layer's_anions_A": [null, 0.31, 0.32, 0.32, 0.33, 0.33, 0.34, null], "that_offset_in_the_bulk_A": [0.29, 0.29, 0.29, 0.29, 0.29, 0.29, 0.29, 0.29], "states_at_the_Fermi_level_per_eV_and_cation": [0.06, 0.0026, 0.00017, 1.5e-05, 2.6e-05, 0.00036, 0.0038, 0.07], "cations'_mean_Bader_charge_e": [2.47, 2.65, 2.65, 2.65, 2.65, 2.66, 2.65, 2.4], "that_offset_without_the_defect_A": [null, 0.3, 0.31, 0.31, 0.32, 0.32, 0.33, null], "the_defect's_shift_of_the_bands_against_the_Fermi_level_eV": [-0.04, -0.16, -0.17, -0.13, -0.09, -0.06, -0.04, -0.01]}}, "r²SCAN+rVV10_structure": {"formula": "O96Hf48Al30Rh30", "cell_A": [[5.221, 0.0, 0.0], [0.0, 15.035, 0.0], [3.279, 3.439, 31.026]], "only_these_atoms_are_printed": "those within 4.5 Å of the defect", "the_emptied_site_x_y_z_A": [3.51, 4.18, -1.21], "atoms_x_y_z_A": "Al 2.49 12.73 -6.91; Rh 1.66 7.62 -6.86; Rh 3.35 10.17 -6.84; Al 0.74 10.15 -6.83; Al 4.27 7.66 -6.80; Rh 1.56 11.60 -4.95; Rh 3.36 14.04 -4.89; Al 0.77 14.05 -4.88; Al 4.22 3.83 -4.86; Rh 1.62 3.87 -4.84; Rh 3.40 6.28 -4.81; Al 0.77 6.33 -4.80; Al 4.23 11.44 -4.77; Al 2.57 8.70 -4.75; Rh 5.19 8.84 -4.75; O 2.59 10.14 -3.71; Rh 0.01 12.86 -2.91; Al 2.54 13.04 -2.78; Rh 4.98 5.04 -2.77; Rh 3.43 2.55 -2.76; Rh 1.72 7.27 -2.75; Al 4.12 0.19 -2.74; Al 4.38 7.50 -2.69; Al 0.73 2.62 -2.67; Al 2.49 4.96 -2.55; Rh 4.35 10.38 -2.47; Al 1.42 10.31 -2.40; O 2.54 11.59 -1.67; O 1.27 3.94 -1.38; O 1.64 8.96 -1.20; O 4.22 8.47 -1.18; Hf 2.73 2.50 -0.12; Hf 0.13 5.03 -0.01; Hf 2.73 7.68 0.03; Hf 2.85 12.48 0.11; O 1.04 1.56 0.57; O 3.58 5.90 0.59; O 3.69 0.89 0.61; O 1.00 6.65 0.71; O 4.29 3.51 0.99; O 1.67 3.95 1.13; Hf 3.06 4.90 2.42"}, "notes_on_the_results": {"doubts": ["In this stack, the bottom electrode's plane 1, counted from the film, rearranged, with atoms 0.4 Å (rms) from its crystal's sites.", "At one face or both, the electrode's atoms moved by a median of up to 0.4 Å against the film, so the energy includes its sliding or rearranging."]}, "run_times": ["r²SCAN+rVV10 relaxation of the film's bulk crystal in VASP (12 atoms): 678 s on 32 vCPUs (AMD EPYC).", "r²SCAN+rVV10, PBEsol, LDA, RPBE, TASK band edges of the film's bulk crystal in VASP (12 atoms): 100 s on 32 vCPUs (AMD EPYC).", "HSE06 band edges of the film's bulk crystal in VASP (12 atoms): 1,671 s on 32 vCPUs (AMD EPYC).", "r²SCAN+rVV10 Berry phases and PBEsol optical permittivity of the film's bulk crystal in VASP (12 atoms): 1,045 s on 32 vCPUs (AMD EPYC).", "r²SCAN+rVV10 relaxation of an electrode's bulk crystal in VASP (2 atoms): 98 s on 16 vCPUs (AMD EPYC).", "search for an interface's structure with the learned potential PET-MAD, 2 runs (132 atoms): 653 to 846 s each on 32 vCPUs (AMD EPYC).", "first relaxation of a capacitor with the learned potential PET-MAD, 8 runs (168 to 204 atoms): 13 to 27 s each on 8 vCPUs (AMD EPYC, Intel Xeon).", "r²SCAN+rVV10 relaxation of a capacitor in VASP, with steps from PET-MAD, 12 runs (168 to 204 atoms): 1,590 to 5,314 s each on 32 vCPUs (AMD EPYC, Intel Xeon).", "search for a defect's site with the learned potential PET-MAD (204 atoms): 444 s on 32 vCPUs (Intel Xeon).", "r²SCAN+rVV10 single point of a capacitor in VASP, with Bader charges by critic2, 2 runs (204 atoms): 1,376 to 2,072 s each on 32 vCPUs (AMD EPYC).", "PBEsol, LDA, RPBE single points of a capacitor in VASP, 2 runs (204 atoms): 905 to 1,705 s each on 32 vCPUs (AMD EPYC, Intel Xeon).", "PBEsol single point of a capacitor in VASP, 2 runs (204 atoms): 1,675 to 2,238 s each on 32 vCPUs (AMD EPYC).", "r²SCAN+rVV10 single point of a capacitor with spin in VASP, 2 runs (204 atoms): 2,656 to 3,565 s each on 32 vCPUs (AMD EPYC, Intel Xeon).", "TASK single point of a capacitor in VASP (204 atoms): 2,017 s on 32 vCPUs (AMD EPYC).", "r²SCAN+rVV10 band edges and Berry phase of a crystal that repeats the film's middle in VASP (12 atoms): 87 s on 32 vCPUs (AMD EPYC)."]}